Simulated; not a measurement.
{"formula": "Ca3AgSi3", "space_group": "C2/m", "property": "orbital make-up of the electronic states", "method": {"name": "r²SCAN, with Löwdin's projections of the states", "program": "our DFT code", "known_error": "In our tests on 61 crystals, our DFT code and VASP agreed within 0.05 eV on a centre and 1 point on a share nine times in ten, but another choice of orbitals often changes a share by 10 to 60% of itself, and typically moves a centre by 0.1 eV, or by 0.3 for an early metal's d and 0.7 for a metal's p."}, "notes": ["Our DFT code projects the states on free atoms' orbitals, made orthogonal by Löwdin's method, and our own script averages over energy, so counts and shares are approximate.", "A shell's centre is the mean energy of the middle 80% of its filled states, over all its element's atoms, and its marks are the means around their 10% and 90% points. Its count includes its share of the bonds, so a formally empty shell has one too.", "Energies are from the Fermi level, and states are counted down to −12 eV, or −17 for Si 3p. A shell may have gaps between its marks, so its centre is a mean and needn't be a level. Weight in a distant band can pull a mark far out, and the centre too.", "Densities of states are of both spins, and are converged to about 5%, except beside narrow peaks and in dips. Those at the Fermi level are averaged over about 0.1 eV, so beside a steep edge they take in its tail.", "The rest of the states lies in shells that aren't named, such as most elements' outer s, or in no orbital, as between the atoms. Most metals' empty p shells aren't projected on, so their neighbours' counts and shares take in part of that weight.", "The empty d shell of Ca is projected on for the shares, and not for the counts.", "The d shell of Ca is wide enough to take in part of the neighbours' states, so its weight at the Fermi level can be too high."], "structure": {"cell": {"a": 10.672, "b": 4.469, "c": 14.182, "beta": 110.91}, "sites": [["Ca", "4i", 0.0431, 0, 0.3805], ["Ca", "4i", 0.1025, 0, 0.9231], ["Ca", "4i", 0.2459, 0, 0.2252], ["Ag", "4i", 0.2467, 0, 0.6064], ["Si", "4i", 0.3828, 0, 0.4572], ["Si", "4i", 0.3995, 0, 0.9254], ["Si", "4i", 0.46, 0, 0.7758]], "relaxed_in": "r²SCAN", "starting_structure": "a guess, made by putting other elements into another crystal's structure, and relaxing or resizing it with learned potentials"}, "values": {"filled_shells": {"Ag 4d": {"electrons_per_atom": 9.8, "centre_eV": -5.32, "lower_mark_eV": -6.0, "upper_mark_eV": -4.4}, "Si 3p": {"electrons_per_atom": 3.7, "centre_eV": -2.4, "lower_mark_eV": -5.8, "upper_mark_eV": -0.7}}, "states_at_the_fermi_level_per_eV_per_atom": 0.21, "mean_states_per_eV_per_atom_in_ranges_from_the_fermi_level": {"−1.5 to 0 eV": 0.46, "−0.3 to 0 eV": 0.27, "0 to 0.3 eV": 0.18, "0 to 1.5 eV": 0.38}, "shares_at_the_fermi_level_percent": {"Si 3p": 51, "Ca 3d": 36, "Ag 4d": 4, "the rest": 10}, "states_at_the_fermi_level_per_eV_per_atom_of_its_element": {"Ca 3d": 0.17, "Ag 4d": 0.053, "Si 3p": 0.25}}, "ground_state": {"method": "r²SCAN", "program": "our DFT code", "energy_above_hull_meV_per_atom": 0, "magnetic_order": "none"}, "notes_on_the_results": {"notes": ["Within 1.5 eV of the Fermi level the density of states, per eV and atom and averaged over about 0.1 eV, is highest (0.72) at −1.40 eV. Within 1.5 eV of the Fermi level it is lowest (0.17) at +0.25 eV."]}, "run_times": {"this_property": ["Our DFT code, r²SCAN single point with density of states, 2 runs (14 atoms, 9×9×9 k-mesh, 16×16×16 k-mesh for the density of states): 2.2 to 2.3 min each on 16 vCPUs (AMD EPYC).", "Of these, the runs added for the analysis of the shells (methods run: r²SCAN) used 35 vCPU-minutes.", "Of these, the runs added for the analysis of the Fermi level (methods run: r²SCAN) used 37 vCPU-minutes.", "A calculation may also rest on runs that weren't added for it."]}}